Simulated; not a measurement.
{"reaction": "Zn(CH3)2 + Si2H6 → ZnH(CH3) + CH3SiH2SiH3", "what": "Exchange of ligands in the gas: CH3 on Zn changes places with H on the Si of Si2H6.", "about": "One reaction of two uncharged molecules in the gas. The first is a precursor for atomic layer or chemical vapour deposition, a fragment of one or the product of its earlier exchanges, and the other a co-reactant, etchant, by-product or radical that it may meet. Such reactions run where doses overlap, and are only analogues of those on a surface. The reaction was listed by rule, so the same pair may react faster in another way, and its molecules may never have been made. Each is taken as a monomer, though some, such as BH3 and many of Al's, dimerise. Formulas show which atoms are joined, and no multiple bonds.", "method": {"program": "PySCF 2.15.1, in Gaussian basis sets with density fitting. Elements beyond Kr have scalar-relativistic core potentials, and lighter ones no relativity.", "search": "The learned potential OrbMol-v2 searched each molecule's shapes, conformers and spins. It sought the path from random guesses with the bonds half made, and by drawing the free molecules together, and followed each saddle down on both sides. Isomers of one complex are taken to interconvert freely.", "structures": "The lowest few forms of each molecule and the lowest path's saddles were relaxed in ωB97X-D3(BJ), in def2-TZVP with def2-SVP on C and H. So were that path's intermediates, and the reactants' complex and the deepest one where the potential binds them by over 34 kJ/mol, in one whole spin. That functional also gave the harmonic vibrations (by finite differences), the dipoles, the Mayer bond orders and the Hirshfeld charges, whose free atoms are spherical, spin-restricted Hartree–Fock ones.", "energies": "Single points on those structures in def2-TZVPD, with no counterpoise correction. ωB97M-V is the main method, and each molecule has the spin that is lowest in it. Open shells are unrestricted, and so is a singlet saddle, pair's complex or molecule with a partly filled d shell, where ωB97X-D3(BJ) finds that lower. Those states were tested for stability only in that functional, from which the others start. The d⁰ molecules of Cr, Ru and Os were tested too, unless a doubt says otherwise, but are taken as open shells only where all four functionals prefer that by 8 kJ/mol or more, since exact exchange favours it. Other singlet molecules are restricted and untested. r²SCAN has no exact exchange, and usually puts barriers too low. Spin–orbit coupling is left out, but for the levels of free O, OH and halogen atoms, which are from separate first-order PBE0 runs in our DFT code.", "CCSD(T)": "On restricted Hartree–Fock orbitals with a frozen core, in def2-TZVPP, plus MP2's change on going to def2-QZVPP. It isn't extrapolated to a complete basis. Transition metals' outer s and p shells, and the d shells of Ga to Br and In to I, are correlated in these valence bases with no counterpoise correction, which overbinds their saddles and complexes (by up to 26 kJ/mol, or 39%, in a few tests in MP2).", "thermal_terms": "Ideal gases at 1 bar, of rigid rotors with unscaled harmonic vibrations, each in one conformer. The entropy of modes under about 100 cm⁻¹ is damped by Grimme's formula. All the methods share these terms.", "rates": "Transition-state theory from the free reactants over each saddle, with Eckart's tunnelling. That is in series with their meeting, as hard spheres 5 Å across, and with the products' parting, by detailed balance with such a meeting (or for a single product, with its falling apart at kT/h). They're forward rates, in the limit of high pressure, with any complex in a steady state. An error of 10 kJ/mol changes one eightfold at 300 °C. The shared entropies' error can be tenfold too, and isn't in the spread."}, "known_errors": ["Against measurements on small molecules, ωB97M-V missed three of our five marks. Its reaction enthalpies are off by 7 kJ/mol on average (8%) in 27 cases with no transition metal, which passed, and by 20 (24%) in 14 with one, which missed. Its 16 rates of abstraction are off threefold on average, which passed. Its 12 other rates are off twentyfold, and their changes between like cases by 106%, which missed. The worst are its only two of transition metals: Ti(NMe2)4 with NH3 is ten million times too slow, for no known reason, and Fe(CO)4 with H2, which changes spin, 20,000 times too fast. Its 20 activation energies are off by 7 kJ/mol (42%), which missed. In that order CCSD(T), which lacks that Ti case, is off by 6%, 16%, elevenfold, eightfold and 21%. Four more cases have no calculated rate. Nearly all the rates are of silanes and germanes, and none is of Mo, W, Ru, Rh or Ir, nor of an exchange between centres, a silylation, an addition to an oxo or a transfer of O.", "In 47 random cases with a rate, most of them small, a separate search from other random starts gave one over ten times higher in 1 (2%), by 300,000 times, and over ten times lower in 2.", "DFT refines only the potential's lowest saddle for a stage, unless that fails. "], "molecules": {"Zn(CH3)2": {"spin": "singlet", "reacting_bonds": ["Zn–C 1.94 Å, order 1.01"], "charges_e": ["Zn +0.48"], "dipole_D": 0.0, "symmetry_number": 6}, "Si2H6": {"spin": "singlet", "reacting_bonds": ["Si–H 1.49 Å, order 0.95"], "charges_e": ["Si +0.20"], "dipole_D": 0.0, "symmetry_number": 6}, "ZnH(CH3)": {"spin": "singlet", "reacting_bonds": ["Zn–H 1.54 Å, order 0.94"], "charges_e": ["Zn +0.41"], "dipole_D": 0.52, "symmetry_number": 3}, "CH3SiH2SiH3": {"spin": "singlet", "reacting_bonds": ["Si–C 1.88 Å, order 1.11"], "charges_e": ["Si +0.23"], "dipole_D": 0.92, "symmetry_number": 1}}, "reaction_enthalpy_at_298_K_kJ_mol": {"ωB97M-V": -13.2, "PW6B95-D3(BJ)": -10.8, "PBE0-D3(BJ)": -12.6, "r²SCAN-D4": -11.8, "CCSD(T)": -3.6, "range": "9.6 kJ/mol, 92% of their mean size", "signs": "agree"}, "of_which_zero_point_kJ_mol": 0.9, "reaction_entropy_at_298_K_J_mol_K": 2.6, "ωB97M-V_reaction_free_energy_at_1_bar_kJ_mol": {"100 °C": -14.5, "200 °C": -15.1, "300 °C": -15.9, "400 °C": -16.6}, "paths": [{"whole_spin": "singlet", "tries": 128, "path": "The lowest found. A lower one may exist.", "stages": [{"saddle_between": "the reactants' complex and the products' complex, by descents on the potential, whose saddle is like this one", "imaginary_mode_cm-1": "386i", "enthalpy_over_the_free_reactants_at_298_K_kJ_mol": {"ωB97M-V": 141.3, "PW6B95-D3(BJ)": 130.9, "PBE0-D3(BJ)": 127.8, "r²SCAN-D4": 126.8, "CCSD(T)": 136.7, "range": "14.5 kJ/mol, 11% of their mean size", "signs": "agree"}, "of_which_zero_point_kJ_mol": 5.8, "entropy_at_298_K_J_mol_K": -153.8, "parting": ["Zn–C 2.20 Å, order 0.44", "Si–H 1.68 Å, order 0.47"], "forming": ["Zn–H 1.70 Å, order 0.45", "Si–C 2.22 Å, order 0.60"], "other_bonds_between_the_two": ["Zn–Si 2.50 Å, order 0.34"], "charge_on_the_first_reactants_atoms_e": 0.11, "structure_Å": "Zn 0.00 0.00 0.00; C 0.99 0.71 1.52; H 0.49 0.46 2.47; H 2.01 0.31 1.56; H 1.05 1.81 1.46; C -1.85 0.73 -0.94; H -2.82 0.25 -0.74; H -1.95 1.39 -1.81; H -1.69 1.42 -0.08; Si -0.98 -0.96 -2.09; H -2.23 -0.69 -2.88; H -0.26 -1.53 -0.68; H -0.79 -2.40 -2.49; Si 0.84 0.26 -2.86; H 1.90 -0.53 -3.54; H 1.47 0.87 -1.64; H 0.42 1.40 -3.71"}]}], "rates": {"°C": [100, 200, 300, 400], "log10_rate_constant_cm3_per_molecule_and_s": {"ωB97M-V": [-34.2, -29.9, -27.1, -25.1], "PW6B95-D3(BJ)": [-32.8, -28.8, -26.2, -24.3], "PBE0-D3(BJ)": [-32.4, -28.5, -25.9, -24.1], "r²SCAN-D4": [-32.2, -28.3, -25.8, -24.0], "CCSD(T)": [-33.6, -29.4, -26.7, -24.8], "range": [2.0, 1.6, 1.3, 1.1]}, "ωB97M-V_log10_chance_per_collision": [-24.8, -20.5, -17.8, -15.8], "ωB97M-V_limited_at_300_°C_by": "a saddle", "ωB97M-V_tunnelling_factor_at_the_highest_saddle": [1.1, 1.1, 1.0, 1.0]}, "run_times": ["search over shapes, conformers and spins, with the learned potential OrbMol-v2, 4 runs (6 to 11 atoms): 12 to 19 s each on 4 vCPUs (AMD EPYC, Intel Xeon).", "ωB97X-D3(BJ) relaxations and vibrations, and single points in four functionals, in PySCF, 4 runs (6 to 11 atoms): 57 to 149 s each on 4 vCPUs (AMD EPYC).", "search for a reaction's path, with the learned potential OrbMol-v2, 2 runs (17 atoms): 332 to 347 s each on 16 vCPUs (AMD EPYC).", "ωB97X-D3(BJ) saddle search and vibrations, and single points in four functionals, in PySCF (17 atoms): 724 s on 8 vCPUs (AMD EPYC).", "CCSD(T) in a triple-zeta basis, and MP2 in that and a quadruple-zeta one, in PySCF (17 atoms): 2,810 s on 16 vCPUs (AMD EPYC).", "CCSD(T) in a triple-zeta basis, and MP2 in that and a quadruple-zeta one, in PySCF, 2 runs (9 to 11 atoms): 127 to 268 s each on 8 vCPUs (AMD EPYC, Intel Xeon).", "CCSD(T) in a triple-zeta basis, and MP2 in that and a quadruple-zeta one, in PySCF, 2 runs (6 to 8 atoms): 59 to 97 s each on 4 vCPUs (AMD EPYC)."]}